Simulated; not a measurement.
{"material": "Im-3m Mo(100) on Fm-3m PbTe(100)", "family": "metals on semiconductors and insulators", "design": {"substrate": "PbTe", "film": "Mo", "fit": 1}, "method": "One abrupt interface between two stoichiometric slabs in vacuum, at 0 K, with the film strained to the substrate. Indices are on the axes of each space group's standard setting. Each crystal was relaxed beforehand in r²SCAN+rVV10 in VASP. The learned potential PET-MAD ranked its faces and endings, and with D3 chose the arrangement, and but for magnetic metals and some other magnets set the film's thinning and inner displacements and each slab's far face, which DFT holds as they are. r²SCAN+rVV10 in our DFT code (PAW, 480 eV, dipole correction) relaxed up to 6 Å on each side of the interface, and the same atoms of each slab alone, for up to three pairs of endings. The values are those of the pair with the highest work of separation less the cost of its two cuts, which is the potential's less what the bare slabs gain in DFT. Band edges are those of the unstrained bulk crystals in HSE06, plus any spin–orbit shift, lined up by the atoms' potentials in each slab's middle, and followed to the interface along any field there. The spin–orbit shifts of PbTe are HSE06's own, on that build. They're how far the whole zone's edges move, against the mean potential, when the coupling is turned on.", "check_against_measurements": {"summary": "The barriers were compared with published measurements on 249 pairs, whatever face was measured and with a pair's two barriers related by its measured gap, and were 0.45 eV off for electrons and 0.53 for holes (root mean square), with the largest misses on wide gaps. Their differences between two substrates under one metal beat predicting none, though for electrons only narrowly without the gaps of over 5 eV, but those between two metals on one substrate didn't: they were 0.44 eV off against 0.38, though 70% of those measured at 0.2 eV or more had the right sign. The works were compared with those of 62 pairs, mostly from liquid drops on ceramics or glass and then raised by 28% (the median by which the solid metals' calculated surface energies exceed their liquids' measured surface tensions), and were 0.76 J/m² too high on average, most of all on nitrides, SiC and diamond, and their differences were worse than predicting none (1.04 against 0.54 J/m²). The dipole is unchecked. Where two metals' barriers were calculated to differ by 0.65 eV or more, the measured difference was typically a third of that, so a ranking of metals is the calculation's, and may not hold in real contacts. The 25 electron barriers that were calculated at 0.6 eV or less, with 1.5 eV or more for holes, were 0.5 eV too low on average. About a fifth of the library was added after this comparison: most of its magnets, ordered alloys and semimetals, every crystal of over 24 atoms, and those with Pr, Nd or a noble gas. Eleven electron barriers with those metals, seven of them Cr's, were then 0.77 eV off, or 0.43 without Cr on BN, which was 2.2 eV too low. Three more were stopped unfinished.", "properties": {"electron barrier": {"bar": "missed, with an error in a change of substrate of 0.63 eV, against a bar of 0.40 and 1.31 for predicting no change", "least_change_taken_as_resolved": "0.65 eV"}, "hole barrier": {"bar": "missed, with an error in a change of substrate of 0.80 eV, against a bar of 0.40 and 1.71 for predicting no change", "least_change_taken_as_resolved": "0.8 eV"}}, "failed": {"a barrier's change between two metals on one substrate": "an error of 0.44 eV, against a bar of 0.40 and 0.38 for predicting no change", "work of separation": "an error in a change of 1.04 J/m², against a bar of 0.45 and 0.54 for predicting no change"}}, "known_limit": "Against measurements of liquid metals on crystals with a gap, this method's works of separation did worse than predicting no change. They are those of ideal, clean faces, and can be many times the measured ones, above all on diamond, SiC and nitrides. Our DFT code often warns that a k-mesh, which is shifted off Γ, lacks the crystal's symmetry. For 107 bulk crystals with that warning, the HSE06 gaps were within 0.1 eV of VASP's. Its effect on the slabs is untested.", "warnings": ["Nothing tests how far the two crystals would react in time, or whether this interface could be grown. Other faces, endings or oxygen contents can give very different values."], "caution": "Some of these results are doubtful; see the notes after them.", "substrate": {"formula": "PbTe", "space_group": "Fm-3m", "lattice_lengths_A": [6.508, 6.508, 6.508], "face": "(100)", "cells_in_the_ending": 1, "outer_planes_before_relaxing": "PbTe, PbTe at 3.3 Å", "on_the_relaxed_bare_face": "each element's outermost atom lies at a depth of 0.0 Å for Te and 0.2 Å for Pb", "hse06_gap_eV": 0.2, "r2scan_rvv10_gap_without_spin_orbit_coupling_eV": 1.03, "spin_orbit_coupling_included": true, "bare_ionisation_energy_eV": 4.72, "bare_electron_affinity_eV": 4.52}, "film": {"formula": "Mo", "space_group": "Im-3m", "lattice_lengths_A": [3.149, 3.149, 3.149], "face": "(100)", "cells_in_the_ending": 1, "outer_planes_before_relaxing": "Mo, Mo at 1.6 Å", "note": "The lattice lengths are the unstrained crystal's, and the bare levels the strained film's.", "bare_work_function_eV": 3.9}, "fit": "2 cells of Mo(100) on 1 of PbTe(100), with [011] along [011], in 21.2 Å² and 30 atoms; the film is strained by +3.3% and +3.3% in the plane and −2.0% along its normal", "values": {"electron_barrier_eV": null, "hole_barrier_eV": null, "work_of_separation_J_per_m2": 2.83, "shortest_distance_across_A": 2.86, "interface_dipole_eV": null}, "standard_errors": {"electron_barrier_eV": null, "hole_barrier_eV": null, "interface_dipole_eV": null}, "definitions": {"electron_barrier_eV": "The substrate's conduction edge less the Fermi level.", "hole_barrier_eV": "The Fermi level less the substrate's valence edge.", "work_of_separation_J_per_m2": "The energy to part the interface into two relaxed slabs, with the film still strained.", "shortest_distance_across_A": "The shortest distance between an atom of the substrate and one of the film.", "interface_dipole_eV": "How far joining raises the film's levels against the substrate's, from where a common vacuum level puts them.", "standard_errors": "Rough allowances for tied endings, a field in a slab, charge in r²SCAN's bands or a semimetal's gap on the k-mesh. They aren't statistical, and leave out the method's own error."}, "search": ["the learned potential PET-MAD, with D3's dispersion, relaxed 32 placings, and has a work of separation of 2.70 J/m² for this one", "PbTe ends, before relaxing and in one cell of its face, in PbTe, PbTe at 3.3 Å"], "other_endings": [], "bonding": "shortest distance across 2.86 Å (Mo–Te, the film's atom first); contacts within 1.17 times their covalent radii and 0.7 Å of both atoms' shortest: Mo–Te 23.6 per nm² at 2.86–3.12 Å, Mo–Pb 18.9 per nm² at 3.12–3.15 Å", "structure": {"cell_A": [[4.602, 0.0, 0.0], [0.0, 4.602, 0.0], [0.0, 0.0, 46.08]], "symbols": "Pb Te Pb Te Pb Te Pb Te Pb Te Pb Te Pb Te Mo Mo Mo Mo Mo Mo Mo Mo Mo Mo Mo Mo Mo Mo Mo Mo", "substrate_atoms": 14, "positions_from_the_learned_potential_A": [[4.6, 0.01, 7.27], [2.3, 2.3, 7.12], [2.3, 2.3, 10.24], [4.6, 4.6, 10.34], [0.0, 0.0, 13.63], [2.3, 2.3, 13.63], [2.3, 2.3, 16.89], [0.0, 0.0, 16.89], [0.0, 0.0, 20.14], [2.3, 2.3, 20.14], [2.31, 2.16, 23.32], [0.0, 0.01, 23.27], [2.29, 0.69, 26.41], [4.59, 2.98, 26.83], [2.31, 0.71, 38.96], [2.3, 3.01, 37.69], [2.3, 0.71, 36.06], [2.3, 3.01, 34.57], [2.3, 0.71, 32.98], [2.3, 3.0, 31.5], [2.3, 0.7, 29.9], [2.29, 3.02, 28.5], [0.0, 3.01, 38.96], [4.6, 0.71, 37.69], [4.6, 3.01, 36.06], [4.6, 0.71, 34.57], [4.6, 3.01, 32.99], [4.6, 0.71, 31.5], [4.6, 3.0, 29.93], [4.59, 0.7, 28.5]], "relaxed_positions_A": [[4.6, 0.01, 7.27], [2.3, 2.3, 7.12], [2.3, 2.3, 10.24], [4.6, 4.6, 10.34], [0.0, 0.0, 13.63], [2.3, 2.3, 13.63], [2.3, 2.3, 16.89], [0.0, 0.0, 16.89], [0.0, 0.0, 20.14], [2.3, 2.3, 20.14], [2.3, 2.33, 23.24], [-0.0, 0.07, 23.25], [2.29, 0.61, 26.44], [4.6, 2.89, 26.85], [2.3, 0.64, 39.03], [2.3, 2.94, 37.76], [2.3, 0.64, 36.13], [2.29, 2.94, 34.63], [2.29, 0.63, 33.03], [2.29, 2.93, 31.56], [2.29, 0.62, 29.96], [2.29, 2.93, 28.57], [0.0, 2.94, 39.03], [4.6, 0.64, 37.76], [4.6, 2.94, 36.13], [4.59, 0.64, 34.63], [4.59, 2.93, 33.03], [4.6, 0.63, 31.56], [4.59, 2.92, 29.97], [4.6, 0.61, 28.57]], "largest_force_eV_per_A": 0.03}, "notes_on_the_results": {"warnings": ["Spin–orbit coupling may close or invert PbTe's gap, so its edges may be out by a few tenths of an eV.", "The joined cell has rearranged, moving an atom of Pb in PbTe by 2.4 Å, and another search could end elsewhere.", "The comparison with measurements had no search of the whole zone, and took every spin–orbit shift from r²SCAN, so it doesn't test how the edges of PbTe are found here."], "why_null": "Values of electron_barrier_eV, hole_barrier_eV and interface_dipole_eV that aren't known to be sound are left out."}, "run_times": ["structure search with the learned potential PET-MAD and D3 (30 atoms): 86 s on 16 vCPUs (AMD EPYC).", "r²SCAN+rVV10 potentials and edges of a bulk crystal in our DFT code (2 atoms): 8 s on 16 vCPUs (Intel Xeon).", "HSE06 band edges of a bulk crystal in our DFT code (2 atoms): 7 s on 16 vCPUs (AMD EPYC).", "r²SCAN+rVV10 relaxation of a slab in our DFT code, 3 runs (14 to 30 atoms): 24 to 103 s each on 16 vCPUs (AMD EPYC, Intel Xeon).", "r²SCAN+rVV10 single point of a slab in our DFT code, 3 runs (14 to 30 atoms): 19 to 66 s each on 16 vCPUs (AMD EPYC).", "HSE06 band edges of PbTe, at listed points and over the zone, in our DFT code (2 atoms): 8 s on 16 vCPUs (AMD EPYC).", "HSE06 band edges of PbTe over the zone, without and with spin–orbit coupling, each started from r²SCAN, in our DFT code (2 atoms): 23 s on 16 vCPUs (Intel Xeon)."]}